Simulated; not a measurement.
{"property": "segregation of a dopant, solute or vacancy to a planar fault", "host": "Cu", "host_structure": "fcc", "fault": "top of the slip by 1/6[1 1 -2] on (1 1 1)", "guest": "Re on a site of Cu", "series": ["Guests on sites of Cu at the top of the slip by 1/6[1 1 -2] on (1 1 1) in fcc Cu"], "definition": "A segregation energy is that of the cell with the guest at a site, less that with it at the reference, 11.4 Å from the fault's middle. A negative one means that the fault binds the guest. The crystal has slipped by 0.53 of the vector, where its energy is highest, so a negative one lowers the barrier to slip.", "method": "r²SCAN, with plane waves and PAW, in a fixed periodic cell of 132 sites, in which the faults lie 23 Å apart and the guest 8.8 Å from its images. The learned potential PET-MAD, which knows no charge, relaxed 15 starts, with the guest or its neighbours pushed off each site. r²SCAN relaxed every atom, from each ideal site, keeping each start's symmetry, with each atomic plane's centre held sideways. The plane waves faded out smoothly about a cutoff of 450 eV, with Gaussian smearing of 0.2 eV, and energies are taken to zero width. It was relaxed on 4×4×1 k-points, and its energy is on 7×7×2. The DFT code's search for lower electronic states ran on each final structure, on the coarser mesh, and included magnetic ones. PBEsol and RPBE repeated the main sites as single points on r²SCAN's structures, at 360 and 360 eV. The structures were scaled by 0.997 for PBEsol and 1.027 for RPBE, which brings the pure host to that functional's own volume. There is no spin–orbit coupling, and no vibration or temperature. Neighbours are listed out to 3.08 Å, or to 1.22 times the nearest one's distance if that is more.", "known_errors": "These segregation energies haven't been checked against measurements. Wider or longer cells, or denser k-meshes, moved the energies of ten substitutional solutes in nonmagnetic elemental metals by 0.005 eV (5%) on average, and at most by 0.02. Larger cells weren't tried in compounds. A search with three times the starts and no symmetry changed one of 13 cases drawn at random, none of them an interstitial, by over 0.01 eV. That was Ni in TiN, by 0.06, which can leave its site in several directions. A metal's expansion is an estimate, corrected by the finer mesh's stress and a guessed stiffness, and can differ by 0.05 Å from its relaxed structure's.", "segregation_energy_on_the_site_nearest_the_fault's_middle_eV": {"r2SCAN": 0.031, "PBEsol": 0.029, "RPBE": 0.048}, "agreement": "The methods agree on the sign. They span 0.019, or 53% of their mean size.", "lowest_site_near_the_fault": {"height_ang": -5.19, "segregation_energy_eV": {"r2SCAN": -0.009, "PBEsol": -0.01, "RPBE": -0.007}}, "sites": [{"height_ang": -1.06, "segregation_energy_eV": {"r2SCAN": 0.031, "PBEsol": 0.029, "RPBE": 0.048}, "r2SCAN": {"without_the_guest": {"neighbours_ang": "2 Cu at 2.471, 9 Cu at 2.529, 1 Cu at 3.018, 1 Cu at 3.081", "bader_charge_e": 0.0}, "neighbours_ang": "2 Cu at 2.508, 2 Cu at 2.549, 2 Cu at 2.554, 4 Cu at 2.575, 1 Cu at 2.586, 1 Cu at 2.972, 1 Cu at 3.006", "move_off_the_site_ang": 0.04, "bader_charge_e": 0.02, "segregation_on_the_coarser_mesh_eV": 0.035}}, {"height_ang": -3.13, "segregation_energy_eV": {"r2SCAN": 0.0, "PBEsol": -0.002, "RPBE": 0.004}, "r2SCAN": {"without_the_guest": {"neighbours_ang": "12 Cu at 2.529", "bader_charge_e": 0.0}, "neighbours_ang": "6 Cu at 2.555, 6 Cu at 2.561", "move_off_the_site_ang": 0.01, "bader_charge_e": 0.02, "segregation_on_the_coarser_mesh_eV": -0.001}}, {"height_ang": -5.19, "segregation_energy_eV": {"r2SCAN": -0.009, "PBEsol": -0.01, "RPBE": -0.007}, "r2SCAN": {"without_the_guest": {"neighbours_ang": "12 Cu at 2.528", "bader_charge_e": 0.0}, "neighbours_ang": "12 Cu at 2.558", "move_off_the_site_ang": 0.0, "bader_charge_e": 0.01, "segregation_on_the_coarser_mesh_eV": -0.002}}, {"height_ang": -9.32, "segregation_energy_eV": {"r2SCAN": -0.001}, "r2SCAN": {"without_the_guest": {"neighbours_ang": "12 Cu at 2.528", "bader_charge_e": 0.0}, "neighbours_ang": "12 Cu at 2.558", "move_off_the_site_ang": 0.0, "bader_charge_e": 0.01, "segregation_on_the_coarser_mesh_eV": 0.0}}, {"height_ang": -11.39, "role": "the reference", "stands_at_eV": 0.0, "r2SCAN": {"without_the_guest": {"neighbours_ang": "12 Cu at 2.528", "bader_charge_e": 0.0}, "neighbours_ang": "12 Cu at 2.558", "move_off_the_site_ang": 0.0, "bader_charge_e": 0.01}}], "change_in_the_fault's_energy_for_each_percent_of_those_sites_mJ_per_m2": {"about": "It's an estimate for dilute guests spread at random, with no segregation. One part sums the energies on the 6 atomic planes of Cu nearest the fault, and is uncertain by about 0.9, from the reference alone. The other is from the fault's own stress, as each per cent changes the lattice by +0.126%, taken as alike along all axes.", "r2SCAN": 2.3, "its_parts": {"from_the_sites": 1.2, "from_the_lattice": 1.0}}, "relaxation_volume_at_the_reference_from_the_cell's_pressure_r2SCAN_ang3": 4.3, "clean_fault_r2SCAN": {"energy_mJ_per_m2": 187, "expansion_along_the_normal_ang": 0.06, "volume_for_each_site_ang3": 11.46}, "perfect_crystal_r2SCAN": {"space_group": "Fm-3m (225)", "unstrained_cell_to_which_the_indices_refer": {"a_ang": 3.576, "b_ang": 3.576, "c_ang": 3.576, "alpha": 90.0, "beta": 90.0, "gamma": 90.0}, "bulk_modulus_at_fixed_shape_and_sites_GPa": 162}, "structures_r2SCAN": {"about": "The atoms are those nearest the guest, in Å from it, with z along the fault's normal.", "cell_ang": [[7.585, -4.379, 0.0], [0.0, 8.759, 0.0], [-0.594, -0.343, 22.775]], "at_a_height_of_-1.06_ang": ["Re 0.000 0.000 0.000", "Cu -0.628 1.136 2.146", "Cu 0.670 -1.112 2.146", "Cu 1.267 -2.212 -0.021", "Cu -1.282 2.203 -0.021", "Cu 1.264 2.219 -0.053", "Cu 2.554 -0.014 -0.053", "Cu -1.299 -2.220 -0.046", "Cu -2.572 -0.015 -0.046", "Cu -0.012 1.464 -2.121", "Cu 1.261 -0.743 -2.121", "Cu -1.282 -0.740 -2.120", "Cu -1.847 -1.066 2.070", "Cu 1.897 1.095 2.058", "Cu 2.515 1.452 -2.115", "Cu -0.010 -2.922 -2.106", "Cu -2.536 1.452 -2.106", "Cu -0.596 -3.270 2.091", "Cu -3.130 1.119 2.091", "Cu 3.186 -1.083 2.090", "Cu 0.655 3.300 2.090", "Cu -0.607 -0.350 4.173", "Cu -1.879 3.320 2.096", "Cu 1.936 -3.288 2.096", "Cu 3.770 2.177 -0.044", "Cu -0.012 4.379 -0.038", "Cu 3.787 -2.200 -0.038", "Cu -1.272 3.649 -2.108", "Cu 2.524 -2.926 -2.108", "Cu 3.791 -0.743 -2.115"], "at_the_reference": ["Re 0.000 0.000 0.000", "Cu 1.278 2.214 -0.001", "Cu 2.556 0.000 -0.001", "Cu -1.278 -2.214 0.001", "Cu 1.278 -2.214 0.000", "Cu -2.556 0.000 0.001", "Cu -1.278 2.214 0.000", "Cu -1.278 -0.738 -2.091", "Cu -1.278 0.738 2.091", "Cu 0.000 1.476 -2.091", "Cu 0.000 -1.476 2.091", "Cu 1.278 -0.738 -2.091", "Cu 1.278 0.738 2.091", "Cu -2.529 -1.460 2.071", "Cu 2.529 1.460 -2.071", "Cu 2.529 -1.459 2.072", "Cu -0.001 -2.919 -2.072", "Cu 0.001 2.919 2.072", "Cu -2.529 1.459 -2.072", "Cu 3.793 2.190 0.000", "Cu 0.000 4.379 0.000", "Cu 3.793 -2.190 0.000", "Cu 3.800 -0.734 -2.072", "Cu -2.535 2.924 2.073", "Cu -1.264 3.658 -2.073", "Cu -1.265 -3.658 2.072", "Cu 1.265 3.658 -2.072", "Cu 1.264 -3.658 2.073", "Cu 2.535 -2.924 -2.073", "Cu -3.800 0.734 2.072"]}, "run_times": ["r²SCAN relaxation of the perfect crystal, in the DFT code (1 atoms): 12 s on 8 vCPUs (AMD EPYC).", "r²SCAN single points of the perfect crystal, in the DFT code (11 atoms): 170 s on 8 vCPUs (AMD EPYC).", "r²SCAN relaxations and single points along a slip, in the DFT code, 2 runs (11 atoms): 108 to 1,056 s each on 16 vCPUs (AMD EPYC).", "a search of a guest's sites and forms on the learned potential PET-MAD (132 atoms): 62 s on 16 vCPUs (AMD EPYC).", "r²SCAN runs of the wide cell without a guest, in the DFT code, 2 runs (132 atoms): 92 to 477 s each on 16 vCPUs (AMD EPYC).", "r²SCAN relaxation and single point of a guest at one site, in the DFT code, 5 runs (132 atoms): 920 to 1,695 s each on 16 vCPUs (AMD EPYC).", "PBEsol search for the perfect crystal's volume, in the DFT code (1 atoms): 4 s on 8 vCPUs (AMD EPYC).", "PBEsol single points on r²SCAN's structures, in the DFT code, 4 runs (132 atoms): 421 to 564 s each on 16 vCPUs (AMD EPYC).", "RPBE search for the perfect crystal's volume, in the DFT code (1 atoms): 6 s on 8 vCPUs (AMD EPYC).", "RPBE single points on r²SCAN's structures, in the DFT code, 4 runs (132 atoms): 389 to 729 s each on 16 vCPUs (AMD EPYC)."]}